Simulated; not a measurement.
{"series": "added F (1/4 for each (1×1) cell), on bare (100) faces of the class: metallic nitride", "what_changes": "the material, and with it the slab's cell and thickness", "about": "These values are gathered from the members' own records, and the series may have further members that aren't given here. A pair of members is compared in the methods that have both. The methods disagree on it if two put it in opposite orders, each by more than any stated margin, and it's otherwise too close to tell if one is within that margin. Signs are counted likewise. A percentage is null where the mean size is within the margin. Agreement between methods doesn't show that they're right.", "quantities": [{"quantity": "the mean energy of 1/2 F₂(g) → F(surface), in eV", "methods_and_checks": [{"for": ["bare HfN(100), at 2.5 per nm²", "bare NbN(100), at 2.6 per nm²", "bare TiN(100), at 2.8 per nm²", "bare VN(100), at 3.0 per nm²", "bare ZrN(100), at 2.4 per nm²"], "about": "r²SCAN+rVV10, on the lowest structures that a search on learned potentials and DFT's relaxations found. A mean or a change counts from the starting surface. RPBE and rev-vdW-DF2 are single points on the r²SCAN+rVV10 structures and lattice, and of those only rev-vdW-DF2 has dispersion. The cell keeps the untreated lattice, so a modified layer can be strained. Energies have no zero-point, thermal or spin–orbit terms, and none is a barrier. These values haven't been checked against measurements."}, {"for": ["bare cubic TaN(100), at 2.6 per nm²"], "about": "r²SCAN+rVV10, on the lowest structures that a search on learned potentials and DFT's relaxations found. A mean or a change counts from the starting surface. RPBE and rev-vdW-DF2 are single points on the r²SCAN+rVV10 structures and lattice, and of those only rev-vdW-DF2 has dispersion. The cell keeps the untreated lattice, so a modified layer can be strained. Energies have no zero-point, thermal or spin–orbit terms, and none is a barrier. These values haven't been checked against measurements. "}], "members": [{"member": "bare HfN(100), at 2.5 per nm²", "note": "The added atoms lie on the surface, and break none of its back bonds.", "r²SCAN+rVV10": -5.55, "RPBE": -4.99, "rev-vdW-DF2": -5.16}, {"member": "bare NbN(100), at 2.6 per nm²", "note": "The added atoms lie on the surface, and break none of its back bonds.", "r²SCAN+rVV10": -4.5, "RPBE": -3.96, "rev-vdW-DF2": -4.22}, {"member": "bare TiN(100), at 2.8 per nm²", "note": "The added atoms lie on the surface, and break none of its back bonds.", "r²SCAN+rVV10": -4.62, "RPBE": -4.09, "rev-vdW-DF2": -4.28}, {"member": "bare VN(100), at 3.0 per nm²", "note": "The added atoms lie on the surface, and break none of its back bonds. Its own record lists a doubt.", "r²SCAN+rVV10": -3.77, "RPBE": -3.15, "rev-vdW-DF2": -3.35}, {"member": "bare ZrN(100), at 2.4 per nm²", "note": "The added atoms lie on the surface, and break none of its back bonds.", "r²SCAN+rVV10": -5.24, "RPBE": -4.71, "rev-vdW-DF2": -4.89}, {"member": "bare cubic TaN(100), at 2.6 per nm²", "note": "The added atoms lie on the surface, and break none of its back bonds. Its own record lists a doubt.", "r²SCAN+rVV10": -4.91, "RPBE": -4.32, "rev-vdW-DF2": -4.58}], "agreement": {"margin": 0.03, "all methods": {"on_each_member's_sign": {"agree": 6, "disagree": 0}, "on_each_pair's_order": {"agree": 15, "disagree": 0}}, "RPBE against r²SCAN+rVV10": {"on_each_member's_sign": {"agree": 6, "disagree": 0}, "on_each_pair's_order": {"agree": 15, "disagree": 0}, "mean_difference": 0.562, "mean_absolute_difference_as_percent_of_the_mean_size": 11.8, "mean_absolute_difference_in_changes_between_members_as_percent_of_their_mean_size": 5.7}, "rev-vdW-DF2 against r²SCAN+rVV10": {"on_each_member's_sign": {"agree": 6, "disagree": 0}, "on_each_pair's_order": {"agree": 15, "disagree": 0}, "mean_difference": 0.352, "mean_absolute_difference_as_percent_of_the_mean_size": 7.4, "mean_absolute_difference_in_changes_between_members_as_percent_of_their_mean_size": 7.8}}}, {"quantity": "the change of the work function, in eV", "methods_and_checks": [{"for": ["bare HfN(100), at 2.5 per nm²", "bare NbN(100), at 2.6 per nm²", "bare TiN(100), at 2.8 per nm²", "bare VN(100), at 3.0 per nm²", "bare ZrN(100), at 2.4 per nm²"], "about": "r²SCAN+rVV10, on the lowest structures that a search on learned potentials and DFT's relaxations found. A mean or a change counts from the starting surface. RPBE and rev-vdW-DF2 are single points on the r²SCAN+rVV10 structures and lattice, and of those only rev-vdW-DF2 has dispersion. The cell keeps the untreated lattice, so a modified layer can be strained. Energies have no zero-point, thermal or spin–orbit terms, and none is a barrier. These values haven't been checked against measurements."}, {"for": ["bare cubic TaN(100), at 2.6 per nm²"], "about": "r²SCAN+rVV10, on the lowest structures that a search on learned potentials and DFT's relaxations found. A mean or a change counts from the starting surface. RPBE and rev-vdW-DF2 are single points on the r²SCAN+rVV10 structures and lattice, and of those only rev-vdW-DF2 has dispersion. The cell keeps the untreated lattice, so a modified layer can be strained. Energies have no zero-point, thermal or spin–orbit terms, and none is a barrier. These values haven't been checked against measurements. "}], "members": [{"member": "bare HfN(100), at 2.5 per nm²", "r²SCAN+rVV10": 1.21, "RPBE": 1.29, "rev-vdW-DF2": 1.18}, {"member": "bare NbN(100), at 2.6 per nm²", "r²SCAN+rVV10": 1.41, "RPBE": 1.39, "rev-vdW-DF2": 1.31}, {"member": "bare TiN(100), at 2.8 per nm²", "r²SCAN+rVV10": 1.66, "RPBE": 1.63, "rev-vdW-DF2": 1.53}, {"member": "bare VN(100), at 3.0 per nm²", "note": "Its own record lists a doubt.", "r²SCAN+rVV10": 1.72, "RPBE": 1.5, "rev-vdW-DF2": 1.38}, {"member": "bare ZrN(100), at 2.4 per nm²", "r²SCAN+rVV10": 1.49, "RPBE": 1.53, "rev-vdW-DF2": 1.39}, {"member": "bare cubic TaN(100), at 2.6 per nm²", "note": "Its own record lists a doubt.", "r²SCAN+rVV10": 1.27, "RPBE": 1.24, "rev-vdW-DF2": 1.17}], "agreement": {"margin": 0.03, "all methods": {"on_each_member's_sign": {"agree": 6, "disagree": 0}, "on_each_pair's_order": {"agree": 12, "disagree": 2, "too_close_to_tell": 1}}, "RPBE against r²SCAN+rVV10": {"on_each_member's_sign": {"agree": 6, "disagree": 0}, "on_each_pair's_order": {"agree": 12, "disagree": 2, "too_close_to_tell": 1}, "mean_difference": -0.03, "mean_absolute_difference_as_percent_of_the_mean_size": 4.8, "mean_absolute_difference_in_changes_between_members_as_percent_of_their_mean_size": 45.3}, "rev-vdW-DF2 against r²SCAN+rVV10": {"on_each_member's_sign": {"agree": 6, "disagree": 0}, "on_each_pair's_order": {"agree": 12, "disagree": 1, "too_close_to_tell": 2}, "mean_difference": -0.133, "mean_absolute_difference_as_percent_of_the_mean_size": 9.1, "mean_absolute_difference_in_changes_between_members_as_percent_of_their_mean_size": 43.2}}}]}